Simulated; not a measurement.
{"formula": "ZrNb3(PO4)6", "space_group": "R3", "property": "surface energy and band edges", "of": {"face": "(0 1 -1 5)", "terminations": ["PO, with 2 O at 0.12 Å beneath it as cut", "O, with O at 0.15 Å and NbO at 0.33 Å beneath it as cut"]}, "method": {"name": "r²SCAN on a slab, with HSE06 for the band edges that are marked so", "program": "dft", "known_error": "We haven't tested such a face's values against measurement."}, "notes": ["The slab was started in the crystal's magnetic order, and no other was tried at the face.", "The moments are sizes, for each element's outermost atoms, however deep those lie. Each is within a sphere whose radius is about 0.4 of its atom's shortest bond, so a change in that bond at the face changes the value by that alone.", "The cut breaks 3.9 Nb–O (1.98 to 2.01 Å), 3.1 P–O (1.51 to 1.54 Å) and 0.8 Zr–O (2.06 Å) bonds per nm², for the two new faces together.", "The slab's two sides differ, so its energy and stress are their means, and any pair of numbers is in the order of the terminations.", "The slab's atoms weren't shaken in DFT, so any distortion that orders the orbitals at the face may have been missed. In our tests with a U on six faces whose ions have a choice of orbitals, shaking lowered two surface energies, by 12 and 23%.", "The slab is bare and stoichiometric. A learned potential (PET-OMat) chose its cut and starting positions, from which r²SCAN relaxed it, with its middle held. A reconstruction may have been missed.", "The remaining notes are on the crystal's structure and ground state.", "r²SCAN can choose the wrong magnetic order, or give one to a crystal that really has none."], "caution": "Some of these results are doubtful; see the notes after them.", "structure": {"cell": {"a": 8.784, "c": 22.283}, "sites": [["Zr", "3a", 0, 0, 0.0003], ["Nb", "3a", 0, 0, 0.2186], ["Nb", "3a", 0, 0, 0.502], ["Nb", "3a", 0, 0, 0.7189], ["P", "9b", 0.0492, 0.3834, 0.7769], ["P", "9b", 0.0566, 0.6747, 0.2776], ["O", "9b", 0.0066, 0.8222, 0.5547], ["O", "9b", 0.0257, 0.8314, 0.2683], ["O", "9b", 0.0431, 0.2083, 0.056], ["O", "9b", 0.042, 0.2075, 0.7691], ["O", "9b", 0.154, 0.4728, 0.1207], ["O", "9b", 0.1596, 0.7072, 0.6172], ["O", "9b", 0.1606, 0.4748, 0.833], ["O", "9b", 0.1706, 0.7117, 0.3332]], "relaxed_in": "r²SCAN", "starting_structure": "a guess, made by putting other elements into another crystal's structure, and relaxing or resizing it with learned potentials", "slab": {"atoms": 170, "thickness_A": 19.2, "surface_cell": {"a": 8.78, "b": 15.34, "gamma": 73.4}}}, "values": {"mean_surface_energy_J_per_m2": 0.99, "ionisation_energy_eV": null, "electron_affinity_eV": null, "mean_tensile_surface_stress_averaged_over_directions_N_per_m": 1.4, "outer_atoms_move_out_from_slab_middle_A": [{"O": -0.16, "P": -0.25}, {"O": 0.69}], "moment_within_spheres_of_topmost_atoms_μB": [{"Nb": 0.0}, {"Nb": 0.0}], "their_moment_within_spheres_in_the_crystal_μB": [{"Nb": 0.03}, {"Nb": 0.39}]}, "ground_state": {"method": "r²SCAN", "program": "dft", "energy_above_hull_meV_per_atom": 0, "magnetic_order": "ferromagnetic"}, "notes_on_the_results": {"notes": ["Once relaxed, the slab seems to have an electric field inside, which tilts its levels from one face to the other. So its levels are unreliable, and aren't given as values.", "Relaxing moves O atoms by up to 2.1 Å, so the values are of a face that has rearranged, and may no longer end as it was cut.", "The surface energy isn't converged with thickness, or else the two slabs' spins or orbitals are in different states: a thinner slab gives 1.18 J/m².", "The surface stress isn't converged with thickness: a thinner slab gives 1.1 N/m.", "Another cut of this face gives 1.08 J/m², as the mean of its two sides.", "The remaining notes are on the crystal's structure and ground state.", "Without a U, the gap in r²SCAN of a compound with moments on an open d shell can be several times too narrow."]}, "run_times": {"this_property": ["The learned potential PET-OMat, first guess at the structure, which DFT may not use (34 atoms): 22 s on 4 vCPUs (AMD EPYC).", "The learned potential PET-OMat, screening and relaxations of candidate slabs, 7 runs: from 11 s (at most 96 atoms) to 16 min (at most 200 atoms, 12 faces) on 16 vCPUs, summing to 31 min.", "r²SCAN single point, 30 runs (spin-polarised): from 78 s (34 atoms, 96 k-points) to 35 min (102 atoms, 49 k-points, cell with vacuum) on 16 vCPUs, summing to 5.5 h.", "r²SCAN single point, 7 runs (170 atoms, spin-polarised, cell with vacuum): from 25 min to 37 min (both of those: 35 k-points) on 32 vCPUs (Intel Xeon), summing to 3.4 h.", "r²SCAN relaxation in a fixed cell, 14 runs (spin-polarised, cell with vacuum): from 4.4 min (68 atoms, 9 k-points, 9 steps) to 52 min (170 atoms, 6 k-points, 23 steps) on 16 vCPUs, summing to 4.1 h.", "r²SCAN relaxation in a fixed cell, 3 runs (170 atoms, 15 k-points, spin-polarised, cell with vacuum): from 17 min (6 steps) to 60 min (17 steps) on 32 vCPUs (Intel Xeon), summing to 1.7 h.", "r²SCAN single point with band energies, 4 runs (spin-polarised): from 14 s (34 atoms, 16 k-points, bands at 1 k-point) to 35 min (170 atoms, 12 k-points, bands at 17 k-points, cell with vacuum) on 16 vCPUs (Intel Xeon), summing to 68 min.", "r²SCAN single point with band energies, 3 runs (170 atoms, bands at 17 k-points, spin-polarised, cell with vacuum): from 36 min (35 k-points) to 44 min (28 k-points) on 32 vCPUs (Intel Xeon), summing to 2.0 h.", "HSE06 single point with band energies, 3 runs (34 atoms, 16 k-points, spin-polarised): from 96 s (bands at 3 k-points) to 10 min (bands at 19 k-points) on 16 vCPUs, summing to 15 min.", "PBEsol+U single point, 2 runs (34 atoms, 9 k-points, spin-polarised): 25 s each on 4 vCPUs (AMD EPYC).", "PBEsol+U search for the lowest filling of the orbitals (34 atoms, 9 k-points, spin-polarised, light settings): 3.9 min on 4 vCPUs (AMD EPYC).", "HSE06 single point with band energies (34 atoms, 16 k-points, bands at 18 k-points, spin-polarised): 5.5 min on 16 vCPUs (AMD EPYC).", "HSE06 single point, 5 runs (spin-polarised, cell with vacuum): from 10 min (102 atoms, 4 k-points) to 40 min (102 atoms, 6 k-points) on 16 vCPUs (Intel Xeon), summing to 2.0 h.", "Together these used 444 vCPU-hours.", "These runs were for 7 cuts of its faces together."]}}